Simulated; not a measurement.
{"formula": "CaY3Al2", "space_group": "Pmma", "property": "plasma frequency and Fermi velocity", "method": {"name": "r²SCAN", "program": "The DFT code and BoltzTraP2 26.3.1", "known_error": "In our tests on 28 metals, its plasma frequencies missed the measured ones by 13% in the median and were mostly too high, most of all in the magnets Fe and FeSn, at 1.7 and 2.6 times the measured."}, "notes": ["BoltzTraP2 interpolated the bands from 1040 irreducible k-points. The sums over the Fermi surface are at 300 K, without spin–orbit coupling. The plasma frequency is Drude's, unscreened. All electrons are taken to have one mean free path λ, which isn't calculated. Correlations that make electrons heavier are left out.", "These are the figures of the magnetic order that is given, and can change much with that order."], "caution": "The crystal's structure or ground state is in some doubt; see the notes after the results.", "structure": {"cell": {"a": 6.702, "b": 5.283, "c": 9.161}, "sites": [["Ca", "2a", 0, 0, 0], ["Y", "2d", 0, 0.5, 0.5], ["Y", "2e", 0.25, 0, 0.3312], ["Y", "2f", 0.25, 0.5, 0.8342], ["Al", "2e", 0.25, 0, 0.6618], ["Al", "2f", 0.25, 0.5, 0.1716]], "relaxed_in": "r²SCAN", "starting_structure": "a guess, made by putting other elements into a known structure and scaling its cell"}, "values": {"plasma_frequency_eV": 1.95, "rms_fermi_velocity_1e5_m_per_s": 2.44, "resistivity_times_mean_free_path_1e-16_ohm_m2": 34.1, "lowest_plasma_frequency_eV": 0.8, "highest_plasma_frequency_eV": 2.83, "resistivity_times_mean_free_path_along_best_axis_1e-16_ohm_m2": 16.6, "resistivity_times_mean_free_path_along_worst_axis_1e-16_ohm_m2": 178}, "ground_state": {"method": "r²SCAN", "program": "dft", "energy_above_hull_meV_per_atom": 28, "magnetic_order": "antiferromagnetic", "kind_of_order_is_decided_in_this_method": false}, "notes_on_the_results": {"notes": ["The plasma frequency is 2.83 eV along a, 1.65 along b and 0.80 along c, with a root mean square of 1.95. On their own k-mesh, these sums have 0.66 states per eV and atom at the Fermi level.", "The resistivity times λ is 16.6 × 10⁻¹⁶ Ω m² along a, 45.4 along b and 178 along c, with a harmonic mean of 34.1.", "The remaining notes are on the crystal's structure and ground state.", "The crystal's relaxation began in space group Pmc2_1 with 12 atoms in the primitive cell, and ended within 0.03 Å of the higher symmetry of space group Pmma.", "The magnetic order is undecided, since the lowest states are too close to rank with confidence. DFT often gives a metal weak moments that the real one lacks, so this one's may not be real."]}, "run_times": {"this_property": ["r²SCAN single point with band energies, 10 runs (24 atoms, 140 k-points, spin-polarised): from 60 s (bands at 32 k-points) to 5.2 min (bands at 405 k-points) on 16 vCPUs, summing to 34 min.", "BoltzTraP2, band interpolation and Boltzmann transport, 5 runs (24 atoms, 28 bands): from 3 s (32 irreducible k-points) to 13 s (1,040 irreducible k-points) on 4 vCPUs (AMD EPYC), summing to 28 s.", "Together these used 9.1 vCPU-hours."]}}